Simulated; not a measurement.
{"formula": "CaYCu2", "space_group": "P4/mmm", "property": "Bader charges", "method": {"name": "r²SCAN, with Bader's analysis of the density", "program": "our DFT code", "known_error": "In our tests on over 100 crystals, our DFT code's and VASP's mean charges of an element differed by 0.01 e in the median, and by about 0.3 e at most, in perchlorates, where our DFT code's match a calculation with all the electrons."}, "notes": ["A Bader charge is not an oxidation state: in a salt it's usually smaller, and in an alloy it also counts how the atoms share the space.", "Our own script averages the atoms' charges, and gives any maximum of the density on a bond between two like atoms of a non-metal or metalloid to those atoms.", "Electrons between the atoms, as in an electride, count as an atom's unless the density has a maximum there."], "structure": {"cell": {"a": 3.5, "c": 7.056}, "sites": [["Ca", "1a", 0, 0, 0], ["Y", "1b", 0, 0, 0.5], ["Cu", "2h", 0.5, 0.5, 0.2827]], "relaxed_in": "r²SCAN", "starting_structure": "a guess, made by putting other elements into a known structure and scaling its cell"}, "values": {"mean_charges_e": {"Ca": 1.29, "Y": 1.5, "Cu": -1.4}, "mean_basin_volumes_Å3": {"Ca": 15.4, "Y": 16.4, "Cu": 27.3}}, "ground_state": {"method": "r²SCAN", "program": "our DFT code", "energy_above_hull_meV_per_atom": 63, "magnetic_order": "none"}, "run_times": {"this_property": ["Our DFT code, r²SCAN single point with Bader charges (4 atoms, 2,400 k-points): 25 s on 4 vCPUs (Intel Xeon)."]}}